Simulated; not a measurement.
{"formula": "Ca6AlN5", "space_group": "P6_3/mcm", "property": "Seebeck coefficient against doping and temperature", "of": {"carriers": "holes"}, "method": {"name": "Boltzmann equation at a constant relaxation time, on HSE06's bands with spin–orbit coupling, as our own script fitted them to its levels and r²SCAN's", "program": "The DFT code and BoltzTraP2 26.3.1", "known_error": "In our tests on 16 doped crystals with gaps under 1 eV in r²SCAN, it missed 66 measured coefficients by 20 μV/K in the median, and nine in ten by under 70."}, "notes": ["BoltzTraP2 interpolated the bands from 60 k-points that symmetry leaves distinct, and misses further points near the edges by about 3 meV.", "Each mass is that of one parabolic band with as many holes and the same conductivity or Seebeck coefficient.", "The values without an axis are for grains of all orientations side by side.", "While one sign of carrier conducts, the coefficient depends on how the relaxation time changes with energy, and not on its length. The second set of values has scattering in proportion to the density of states, which in doped crystals missed measurements by more, nearly always falling short, and sometimes had the wrong sign.", "Doping only moves the Fermi level in the static crystal's bands, which is crude at 10²¹ per cm³. Phonon drag and polarons are left out, and whether the crystal can be so doped or so heated isn't calculated."], "caution": "Some of these results are doubtful; see the notes after them.", "structure": {"cell": {"a": 6.282, "c": 12.116}, "sites": [["Ca", "12k", 0.4132, 0, 0.1232], ["Al", "2a", 0, 0, 0.25], ["N", "4d", "1/3", "2/3", 0], ["N", "6g", 0.7118, 0, 0.25]], "relaxed_in": "r²SCAN", "starting_structure": "a guess, made by putting other elements into another crystal's structure, and relaxing or resizing it with learned potentials"}, "values": {"net_doping_per_cm3": [1e+18, 1e+19, 1e+20, 1e+21], "seebeck_coefficient_microvolt_per_K": {"300 K": [646, 448, 254, 93], "600 K": [734, 536, 339, 152], "900 K": [780, 586, 388, 194]}, "seebeck_coefficient_with_scattering_by_density_of_states_microvolt_per_K": {"300 K": [580, 382, 191, 35], "600 K": [672, 474, 277, 94], "900 K": [616, 528, 332, 139]}, "seebeck_coefficient_by_axis_microvolt_per_K": {"a": {"300 K": [648, 450, 257, 99], "600 K": [739, 541, 344, 156], "900 K": [784, 588, 390, 196]}, "c": {"300 K": [634, 436, 239, 54], "600 K": [702, 504, 306, 114], "900 K": [748, 564, 367, 178]}}, "conductivity_over_relaxation_time_1e18_per_ohm_m_s": {"300 K": [0.013, 0.13, 1.3, 9.9], "600 K": [0.0088, 0.088, 0.86, 7.2], "900 K": [0.0059, 0.059, 0.58, 5.0]}, "conductivity_over_relaxation_time_by_axis_1e18_per_ohm_m_s": {"a": {"300 K": [0.017, 0.17, 1.6, 13], "600 K": [0.012, 0.12, 1.1, 9.6], "900 K": [0.0078, 0.078, 0.77, 6.8]}, "c": {"300 K": [0.0061, 0.06, 0.59, 3.8], "600 K": [0.0033, 0.033, 0.32, 2.3], "900 K": [0.002, 0.019, 0.19, 1.5]}}, "undoped_seebeck_coefficient_microvolt_per_K": {"900 K": -716}, "undoped_seebeck_coefficient_with_scattering_by_density_of_states_microvolt_per_K": {"900 K": -824}, "undoped_seebeck_coefficient_by_axis_microvolt_per_K": {"a": {"900 K": -633}, "c": {"900 K": -844}}, "undoped_conductivity_over_relaxation_time_1e18_per_ohm_m_s": {"900 K": 0.00097}, "undoped_conductivity_over_relaxation_time_by_axis_1e18_per_ohm_m_s": {"a": {"900 K": 0.00088}, "c": {"900 K": 0.0011}}, "undoped_carriers_of_each_sign_per_cm3": {"900 K": 1.4e+16}, "fermi_level_below_the_valence_band_top_eV": {"300 K": [-0.13, -0.07, -0.01, 0.09], "600 K": [-0.33, -0.21, -0.09, 0.05], "900 K": [-0.56, -0.38, -0.2, -0.01]}, "conductivity_mass_in_electron_masses": {"300 K": [2.2, 2.2, 2.2, 2.8], "600 K": [3.2, 3.2, 3.3, 3.9], "900 K": [4.8, 4.8, 4.9, 5.6]}, "seebeck_mass_in_electron_masses": {"300 K": [3.3, 3.3, 3.3, 3.3], "600 K": [3.2, 3.2, 3.2, 3.1], "900 K": [3.2, 3.2, 3.2, 3.1]}, "highest_power_factor_over_relaxation_time_1e10_W_per_m_K2_s": {"300 K": 10, "600 K": 17, "900 K": 19}, "doping_at_that_power_factor_per_cm3": {"300 K": 4e+20, "600 K": 7e+20, "900 K": 1e+21}, "seebeck_coefficient_at_that_power_factor_microvolt_per_K": {"300 K": 156, "600 K": 181, "900 K": 194}, "gap_of_these_bands_eV": 1.5}, "ground_state": {"method": "r²SCAN", "program": "dft", "energy_above_hull_meV_per_atom": 8, "magnetic_order": "none"}, "notes_on_the_results": {"notes": ["The bands are r²SCAN's, corrected by a fit to HSE06's own levels at 48 k-points. Near the edges the fit misses a point that is left out of it by about 9 meV, on average.", "The bands have a gap of 1.50 eV, against a gap of 0.93 eV in r²SCAN with spin–orbit coupling.", "Within 0.3 eV of their top, the valence bands have maxima at K (2 valleys), at H (2 valleys, 0.06 eV lower), at L (3 valleys, 0.21 eV lower), at Γ (one valley, 0.27 eV lower) and further off at other points. Near the valence band's top the fit misses one of HSE06's own levels by 30 meV, so a valley there may be only the fit's, and the holes' masses and coefficients may be well off. Valleys with a barrier of under 15 meV between them count as one.", "At 900 K and light doping, the undoped crystal's own electrons and holes shrink the second set's values, which then hang on the gap.", "The undoped values hang on the gap, and the coefficient above all on the assumption that electrons and holes have the same relaxation time. At 900 K they hold only for a perfect crystal, since a real one's defects can outnumber so few carriers. At 900 K the coefficient can be tens of μV/K off, since the sums count no state over 18 kT from the Fermi level. At 300 and 600 K the gap is too wide for the sums to give them.", "The highest power factor is sought among the dopings of 10¹⁷ to 10²¹ per cm³ that give the coefficient the carriers' own sign, and leave the Fermi level within 0.5 eV of the gap. At 900 K it is still rising at one of those limits.", "The remaining notes are on the crystal's structure and ground state.", "At its size, the gap in r²SCAN is typically 20 to 40% too narrow, by our tests, and can be under half the real one."]}, "run_times": {"this_property": ["r²SCAN+SOC single point with band energies, 5 runs (24 atoms, 75 k-points): from 16 s (bands at 6 k-points) to 57 s (bands at 59 k-points) on 16 vCPUs (AMD EPYC), summing to 2.2 min.", "Gaussian-process model of a hybrid's correction to the bands, 4 runs: 1 to 3 s each on 4 vCPUs, summing to 8 s.", "HSE06+SOC single point with band energies, 7 runs (24 atoms, 18 k-points, bands at 6 k-points, light settings): 71 s to 1.9 min each on 32 vCPUs, summing to 11 min.", "BoltzTraP2, band interpolation and Boltzmann transport (24 atoms, 22 bands, 60 irreducible k-points): 6 s on 4 vCPUs (Intel Xeon).", "BoltzTraP2, band interpolation and search for valleys (24 atoms, 22 bands, 60 irreducible k-points): 2 s on 4 vCPUs (Intel Xeon).", "Together these used 6.6 vCPU-hours."]}}